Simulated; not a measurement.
{"material": "C2/m In₂Si₂O₇(110) on I4/mmm CaO₂(001)", "family": "junctions of semiconductors and insulators", "design": {"substrate": "CaO2", "film": "In2Si2O7", "fit": 1}, "method": "One abrupt interface between two stoichiometric slabs in vacuum, at 0 K, with the film strained to the substrate. Indices are on the axes of each space group's standard setting. Each crystal was relaxed beforehand in r²SCAN+rVV10 in VASP. The learned potential PET-MAD ranked its faces and endings, and with D3 chose the arrangement, and but for magnetic metals and some other magnets set the film's thinning and inner displacements and each slab's far face, which DFT holds as they are. r²SCAN+rVV10 in our DFT code (PAW, 480 eV, dipole correction) relaxed up to 6 Å on each side of the interface, and the same atoms of each slab alone, for up to three pairs of endings. The values are those of the pair with the highest work of separation less the cost of its two cuts, which is the potential's less what the bare slabs gain in DFT. Band edges are those of the unstrained bulk crystals in HSE06, plus any spin–orbit shift from r²SCAN in VASP, lined up by the atoms' potentials in each slab's middle, and followed to the interface along any field there.", "check_against_measurements": {"summary": "The valence offsets were compared with published measurements on 103 pairs, whatever face was measured, and the conduction offsets on 40, many of them derived from measured gaps. They were 0.91 and 0.93 eV off (root mean square). Half of the valence offsets were within 0.38 eV, but 19 missed by over 1 eV, and the worst by 3.9 eV. Sorted afterwards, those with a face that is said to be made neutral by a partly filled plane, or with a warning of a field, did no better than predicting no change, and those with a gap of over 6 eV were about 1.2 eV off. The work and the dipole are unchecked. About a fifth of the library was added after this comparison: most of its magnets, ordered alloys and semimetals, every crystal of over 24 atoms, and those with Pr, Nd or a noble gas.", "properties": {"valence offset": {"bar": "missed, with a mean error in a change of 0.92 eV, against a bar of 0.35 and 1.76 for predicting no change", "least_change_taken_as_resolved": "0.95 eV"}, "conduction offset": {"bar": "missed, with a mean error in a change of 0.70 eV, against a bar of 0.35 and 1.42 for predicting no change", "least_change_taken_as_resolved": "0.95 eV"}}}, "known_limit": "Our DFT code often warns that a k-mesh, which is shifted off Γ, lacks the crystal's symmetry. For 107 bulk crystals with that warning, the HSE06 gaps were within 0.1 eV of VASP's. Its effect on the slabs is untested.", "warnings": ["Nothing tests how far the two crystals would react in time, or whether this interface could be grown. Other faces, endings or oxygen contents can give very different values."], "caution": "Some of these results are doubtful; see the notes after them.", "substrate": {"formula": "CaO2", "space_group": "I4/mmm", "lattice_lengths_A": [3.273, 3.273, 6.634], "face": "(001)", "cells_in_the_ending": 1, "outer_planes_before_relaxing": "O, Ca at 0.8 Å, O at 1.5 Å", "on_the_relaxed_bare_face": "each element's outermost atom lies at a depth of 0.0 Å for O and 0.8 Å for Ca", "hse06_gap_eV": 5.11, "r2scan_rvv10_gap_without_spin_orbit_coupling_eV": 3.51, "spin_orbit_coupling_included": false, "bare_ionisation_energy_eV": 6.45, "bare_electron_affinity_eV": 1.34}, "film": {"formula": "In2Si2O7", "space_group": "C2/m", "lattice_lengths_A": [6.643, 8.621, 4.704], "face": "(110)", "cells_in_the_ending": 1, "outer_planes_before_relaxing": "O₂, In at 0.4 Å, Si at 0.9 Å, O at 1.6 Å", "on_the_relaxed_bare_face": "each element's outermost atom lies at a depth of 0.0 Å for O, 0.7 Å for In and 1.0 Å for Si", "note": "The lattice lengths are the unstrained crystal's, and the bare levels the strained film's.", "hse06_gap_eV": 4.78, "r2scan_rvv10_gap_without_spin_orbit_coupling_eV": 3.6, "spin_orbit_coupling_included": true, "bare_ionisation_energy_eV": 8.77, "bare_electron_affinity_eV": 4.0}, "fit": "3 cells of In₂Si₂O₇(110) on 7 of CaO₂(001), with [001] along [110], in 75.0 Å² and 258 atoms; the film is strained by +0.3% and −1.7% in the plane and +0.8% along its normal", "values": {"valence_offset_eV": -1.45, "conduction_offset_eV": -1.78, "work_of_separation_J_per_m2": 0.96, "shortest_distance_across_A": 2.11, "interface_dipole_eV": 0.88, "alignment": "staggered (type II), with the lower conduction edge in In₂Si₂O₇ and the higher valence edge in CaO₂"}, "standard_errors": {}, "definitions": {"valence_offset_eV": "The film's valence edge less the substrate's.", "conduction_offset_eV": "The film's conduction edge less the substrate's.", "work_of_separation_J_per_m2": "The energy to part the interface into two relaxed slabs, with the film still strained.", "shortest_distance_across_A": "The shortest distance between an atom of the substrate and one of the film.", "interface_dipole_eV": "How far joining raises the film's levels against the substrate's, from where a common vacuum level puts them."}, "search": ["the learned potential PET-MAD, with D3's dispersion, relaxed 32 placings, and has a work of separation of 0.94 J/m² for this one", "CaO₂ ends, before relaxing and in one cell of its face, in O, Ca at 0.8 Å, O at 1.5 Å", "In₂Si₂O₇ ends, before relaxing and in one cell of its face, in O₂, In at 0.4 Å, Si at 0.9 Å, O at 1.6 Å"], "other_endings": [], "bonding": "shortest distance across 2.11 Å (In–O, the film's atom first); contacts within 1.17 times their covalent radii and 0.7 Å of both atoms' shortest: In–O 4.0 per nm² at 2.11–2.30 Å, O–Ca 8.0 per nm² at 2.32–2.83 Å", "structure": {"cell_A": [[3.273, 3.273, 0.0], [-13.092, 9.819, 0.0], [0.0, 0.0, 53.76]], "symbols": "O Ca O O Ca O O Ca O O Ca O O Ca O O Ca O O Ca O O Ca O O Ca O O Ca O O Ca O O Ca O O Ca O O Ca O O Ca O O Ca O O Ca O O Ca O O Ca O O Ca O O Ca O O Ca O O Ca O O Ca O O Ca O O Ca O O Ca O O Ca O O Ca O O Ca O O Ca O O Ca O O Ca O O Ca O O Ca O O Ca O O Ca O O Ca O O Ca O O Ca O O Ca O O Ca O O O In Si O O O Si In O O O O In Si O O O Si In O O O O In Si O O O Si In O O O O In Si O O O Si In O O O O In Si O O O Si In O O O O In Si O O O Si In O O O O In Si O O O Si In O O O O In Si O O O Si In O O O O In Si O O O Si In O O O O In Si O O O Si In O O O O In Si O O O Si In O O O O In Si O O O Si In O O", "substrate_atoms": 126, "positions_from_the_learned_potential_A": [[-9.82, 9.81, 6.85], [-8.19, 11.45, 7.67], [-9.82, 9.81, 8.36], [-8.2, 11.46, 10.21], [-9.83, 9.82, 10.97], [-8.18, 11.46, 11.71], [-9.82, 9.82, 13.52], [-8.18, 11.46, 14.27], [-9.82, 9.82, 15.02], [-8.18, 11.46, 16.84], [-9.82, 9.82, 17.59], [-8.18, 11.46, 18.34], [-9.82, 9.82, 20.15], [-8.18, 11.45, 20.73], [-9.84, 9.82, 21.66], [-8.21, 11.54, 24.17], [-9.79, 9.78, 24.21], [-8.58, 11.16, 25.57], [-6.55, 6.54, 6.85], [-4.91, 8.18, 7.67], [-6.55, 6.54, 8.36], [-4.92, 8.19, 10.21], [-6.56, 6.55, 10.97], [-4.91, 8.18, 11.71], [-6.55, 6.55, 13.52], [-4.91, 8.18, 14.27], [-6.55, 6.55, 15.02], [-4.91, 8.18, 16.84], [-6.55, 6.55, 17.59], [-4.91, 8.18, 18.34], [-6.55, 6.55, 20.15], [-4.91, 8.18, 20.69], [-6.54, 6.54, 21.64], [-5.06, 8.11, 24.62], [-6.61, 6.35, 23.97], [-5.43, 7.16, 25.7], [-6.55, 9.81, 6.85], [-8.19, 8.18, 7.67], [-6.55, 9.81, 8.36], [-8.2, 8.19, 10.21], [-6.56, 9.82, 10.97], [-8.18, 8.18, 11.71], [-6.55, 9.82, 13.52], [-8.18, 8.18, 14.27], [-6.55, 9.82, 15.02], [-8.18, 8.18, 16.84], [-6.55, 9.82, 17.59], [-8.18, 8.18, 18.34], [-6.55, 9.82, 20.15], [-8.18, 8.21, 21.06], [-6.49, 9.81, 21.65], [-7.89, 8.49, 23.4], [-6.79, 9.67, 25.02], [-8.34, 7.88, 24.67], [-3.28, 3.26, 6.85], [-1.64, 4.9, 7.67], [-3.27, 3.27, 8.36], [-1.65, 4.91, 10.21], [-3.28, 3.27, 10.97], [-1.64, 4.91, 11.71], [-3.27, 3.27, 13.52], [-1.64, 4.91, 14.27], [-3.27, 3.27, 15.02], [-1.64, 4.91, 16.84], [-3.27, 3.27, 17.59], [-1.64, 4.91, 18.34], [-3.27, 3.27, 20.15], [-1.64, 4.91, 20.71], [-3.22, 3.24, 21.64], [-1.81, 4.68, 24.18], [-3.48, 3.12, 23.99], [-1.34, 5.0, 25.57], [-3.28, 6.54, 6.85], [-4.91, 4.9, 7.67], [-3.27, 6.54, 8.36], [-4.92, 4.91, 10.21], [-3.28, 6.55, 10.97], [-4.91, 4.91, 11.71], [-3.27, 6.55, 13.52], [-4.91, 4.91, 14.27], [-3.27, 6.55, 15.02], [-4.91, 4.91, 16.84], [-3.27, 6.55, 17.59], [-4.91, 4.91, 18.34], [-3.27, 6.55, 20.15], [-4.87, 4.93, 21.05], [-3.21, 6.6, 21.65], [-4.58, 5.24, 23.36], [-3.41, 6.17, 25.2], [-5.19, 4.55, 24.51], [-9.82, 13.08, 6.85], [-11.46, 11.45, 7.67], [-9.82, 13.09, 8.36], [1.62, 1.64, 10.21], [3.26, 3.27, 10.97], [1.64, 1.64, 11.71], [0.0, 0.0, 13.52], [1.64, 1.64, 14.27], [0.0, 0.0, 15.02], [1.64, 1.64, 16.84], [0.0, 0.0, 17.59], [1.64, 1.64, 18.34], [0.0, 0.0, 20.15], [1.62, 1.64, 21.04], [-9.78, 13.03, 21.66], [-11.47, 11.39, 23.59], [3.13, 3.26, 24.61], [-11.51, 11.3, 25.08], [-0.0, 3.26, 6.85], [-1.64, 1.63, 7.67], [-0.0, 3.27, 8.36], [-1.65, 1.64, 10.21], [-0.01, 3.27, 10.97], [-1.64, 1.64, 11.71], [0.0, 3.27, 13.52], [-1.64, 1.64, 14.27], [0.0, 3.27, 15.02], [-1.64, 1.64, 16.84], [0.0, 3.27, 17.59], [-1.64, 1.64, 18.34], [0.0, 3.27, 20.15], [-1.6, 1.61, 20.99], [-0.04, 3.32, 21.66], [-1.72, 1.54, 23.58], [0.04, 3.22, 24.59], [-1.7, 1.76, 25.06], [-7.84, 7.88, 46.69], [-5.1, 7.43, 46.91], [-3.18, 7.42, 46.21], [-6.43, 7.51, 45.96], [-6.49, 6.04, 45.19], [-6.17, 8.62, 44.79], [-3.46, 6.77, 44.25], [-6.49, 9.66, 43.6], [-6.61, 5.42, 43.13], [-4.55, 4.87, 42.8], [-5.18, 9.6, 42.63], [-6.15, 6.93, 41.55], [-3.49, 7.23, 41.55], [-7.99, 7.87, 41.12], [-4.79, 6.86, 40.66], [-4.63, 5.41, 39.93], [-4.87, 8.0, 39.52], [-8.39, 7.3, 39.11], [-4.96, 9.13, 38.38], [-5.03, 4.84, 37.92], [-6.25, 8.76, 37.48], [-6.87, 5.78, 37.48], [-4.58, 6.37, 36.33], [-8.47, 7.76, 36.33], [-6.42, 7.31, 35.9], [-3.22, 6.3, 35.44], [-6.34, 9.21, 34.7], [-3.31, 7.43, 34.3], [-6.82, 6.74, 33.89], [-6.67, 5.3, 33.16], [-6.74, 8.64, 32.7], [-4.69, 8.2, 32.26], [-5.31, 5.22, 32.26], [-3.0, 5.8, 31.14], [-6.91, 7.27, 31.03], [-4.85, 6.73, 30.72], [-8.24, 6.84, 30.22], [-4.72, 8.64, 29.56], [-8.5, 7.88, 29.01], [-5.08, 6.11, 28.68], [-5.05, 4.66, 27.9], [-5.1, 7.96, 27.63], [-3.1, 7.87, 26.96], [-6.9, 8.97, 27.22], [-4.57, 3.52, 46.69], [-1.83, 3.07, 46.91], [0.1, 3.06, 46.21], [-3.16, 3.15, 45.96], [0.05, 4.94, 45.19], [-2.89, 4.25, 44.79], [-0.19, 2.41, 44.25], [-3.21, 5.3, 43.6], [-0.06, 4.33, 43.13], [1.99, 3.78, 42.8], [-1.91, 5.23, 42.63], [-2.87, 2.57, 41.55], [-0.22, 2.87, 41.55], [-1.44, 6.78, 41.12], [-1.51, 2.49, 40.66], [-1.36, 1.04, 39.93], [-1.6, 3.63, 39.52], [-1.84, 6.21, 39.11], [-1.68, 4.76, 38.38], [1.52, 3.75, 37.92], [-2.98, 4.39, 37.48], [-0.32, 4.69, 37.48], [-1.31, 2.01, 36.33], [-1.93, 6.67, 36.33], [-3.15, 2.95, 35.9], [0.05, 1.93, 35.44], [-3.07, 4.85, 34.7], [-0.04, 3.07, 34.3], [-0.28, 5.65, 33.89], [-0.12, 4.2, 33.16], [-3.47, 4.28, 32.7], [-1.42, 3.83, 32.26], [1.24, 4.13, 32.26], [0.25, 1.44, 31.12], [-3.62, 2.88, 31.03], [-1.58, 2.36, 30.66], [-1.67, 5.71, 30.21], [-1.45, 4.26, 29.51], [-1.91, 6.76, 29.0], [-1.82, 1.82, 28.54], [1.54, 3.58, 27.87], [-1.73, 3.72, 27.49], [0.24, 3.36, 26.93], [-3.65, 4.48, 27.07], [1.98, 2.43, 46.69], [-8.38, 11.79, 46.91], [-9.72, 8.51, 46.21], [-9.7, 11.88, 45.96], [-9.77, 10.4, 45.19], [-12.71, 9.71, 44.79], [-10.01, 7.86, 44.25], [0.06, 0.94, 43.6], [-9.88, 9.78, 43.13], [-7.83, 9.23, 42.8], [-11.72, 10.69, 42.63], [-9.42, 11.29, 41.55], [-10.04, 8.32, 41.55], [1.83, 2.42, 41.12], [-8.06, 11.22, 40.66], [-7.9, 9.77, 39.93], [-11.42, 9.09, 39.52], [1.43, 1.85, 39.11], [-11.5, 10.22, 38.38], [-8.3, 9.2, 37.92], [-12.8, 9.85, 37.48], [-10.14, 10.14, 37.48], [-7.86, 10.73, 36.33], [1.35, 2.31, 36.33], [-9.7, 11.68, 35.9], [-9.77, 7.39, 35.44], [0.21, 0.48, 34.7], [-9.86, 8.53, 34.3], [-10.1, 11.11, 33.89], [-9.94, 9.66, 33.16], [3.08, 3.19, 32.7], [-11.24, 9.29, 32.26], [-8.58, 9.58, 32.26], [-6.29, 10.18, 31.16], [-10.18, 11.58, 31.09], [-8.13, 11.12, 30.72], [-11.49, 11.2, 30.21], [-11.29, 9.75, 29.5], [1.43, 2.54, 29.1], [-8.43, 10.52, 28.7], [-8.36, 9.08, 27.93], [-11.6, 9.03, 27.53], [-9.62, 9.03, 26.9], [2.94, 3.33, 27.06]], "relaxed_positions_A": [[-9.82, 9.81, 6.85], [-8.19, 11.45, 7.67], [-9.82, 9.81, 8.36], [-8.2, 11.46, 10.21], [-9.83, 9.82, 10.97], [-8.18, 11.46, 11.71], [-9.82, 9.82, 13.52], [-8.18, 11.46, 14.27], [-9.82, 9.82, 15.02], [-8.18, 11.46, 16.84], [-9.82, 9.82, 17.59], [-8.18, 11.46, 18.34], [-9.82, 9.82, 20.15], [-8.18, 11.45, 20.72], [-9.86, 9.81, 21.65], [-8.2, 11.53, 24.11], [-9.79, 9.77, 24.14], [-8.59, 11.19, 25.52], [-6.55, 6.54, 6.85], [-4.91, 8.18, 7.67], [-6.55, 6.54, 8.36], [-4.92, 8.19, 10.21], [-6.56, 6.55, 10.97], [-4.91, 8.18, 11.71], [-6.55, 6.55, 13.52], [-4.91, 8.18, 14.27], [-6.55, 6.55, 15.02], [-4.91, 8.18, 16.84], [-6.55, 6.55, 17.59], [-4.91, 8.18, 18.34], [-6.55, 6.55, 20.15], [-4.91, 8.18, 20.68], [-6.59, 6.51, 21.63], [-5.06, 8.11, 24.62], [-6.62, 6.34, 23.95], [-5.45, 7.14, 25.68], [-6.55, 9.81, 6.85], [-8.19, 8.18, 7.67], [-6.55, 9.81, 8.36], [-8.2, 8.19, 10.21], [-6.56, 9.82, 10.97], [-8.18, 8.18, 11.71], [-6.55, 9.82, 13.52], [-8.18, 8.18, 14.27], [-6.55, 9.82, 15.02], [-8.18, 8.18, 16.84], [-6.55, 9.82, 17.59], [-8.18, 8.18, 18.34], [-6.55, 9.82, 20.15], [-8.18, 8.2, 21.07], [-6.51, 9.82, 21.65], [-7.87, 8.49, 23.38], [-6.78, 9.68, 24.98], [-8.35, 7.89, 24.64], [-3.28, 3.26, 6.85], [-1.64, 4.9, 7.67], [-3.27, 3.27, 8.36], [-1.65, 4.91, 10.21], [-3.28, 3.27, 10.97], [-1.64, 4.91, 11.71], [-3.27, 3.27, 13.52], [-1.64, 4.91, 14.27], [-3.27, 3.27, 15.02], [-1.64, 4.91, 16.84], [-3.27, 3.27, 17.59], [-1.64, 4.91, 18.34], [-3.27, 3.27, 20.15], [-1.64, 4.91, 20.7], [-3.25, 3.23, 21.64], [-1.81, 4.68, 24.18], [-3.49, 3.13, 23.95], [-1.35, 5.01, 25.56], [-3.28, 6.54, 6.85], [-4.91, 4.9, 7.67], [-3.27, 6.54, 8.36], [-4.92, 4.91, 10.21], [-3.28, 6.55, 10.97], [-4.91, 4.91, 11.71], [-3.27, 6.55, 13.52], [-4.91, 4.91, 14.27], [-3.27, 6.55, 15.02], [-4.91, 4.91, 16.84], [-3.27, 6.55, 17.59], [-4.91, 4.91, 18.34], [-3.27, 6.55, 20.15], [-4.88, 4.93, 21.05], [-3.22, 6.59, 21.65], [-4.58, 5.24, 23.34], [-3.41, 6.18, 25.15], [-5.19, 4.54, 24.49], [-9.82, 13.08, 6.85], [-11.46, 11.45, 7.67], [-9.82, 13.09, 8.36], [1.62, 1.64, 10.21], [3.26, 3.27, 10.97], [1.64, 1.64, 11.71], [0.0, 0.0, 13.52], [1.64, 1.64, 14.27], [0.0, 0.0, 15.02], [1.64, 1.64, 16.84], [0.0, 0.0, 17.59], [1.64, 1.64, 18.34], [0.0, 0.0, 20.15], [1.61, 1.64, 21.07], [-9.8, 13.03, 21.66], [-11.47, 11.41, 23.57], [3.12, 3.24, 24.58], [-11.52, 11.27, 25.06], [-0.0, 3.26, 6.85], [-1.64, 1.63, 7.67], [-0.0, 3.27, 8.36], [-1.65, 1.64, 10.21], [-0.01, 3.27, 10.97], [-1.64, 1.64, 11.71], [0.0, 3.27, 13.52], [-1.64, 1.64, 14.27], [0.0, 3.27, 15.02], [-1.64, 1.64, 16.84], [0.0, 3.27, 17.59], [-1.64, 1.64, 18.34], [0.0, 3.27, 20.15], [-1.61, 1.61, 20.99], [-0.05, 3.33, 21.66], [-1.69, 1.56, 23.59], [0.03, 3.21, 24.56], [-1.72, 1.77, 25.07], [-7.84, 7.88, 46.65], [-5.11, 7.42, 46.87], [-3.18, 7.42, 46.17], [-6.43, 7.51, 45.92], [-6.5, 6.03, 45.15], [-6.17, 8.61, 44.74], [-3.47, 6.77, 44.2], [-6.49, 9.66, 43.55], [-6.61, 5.41, 43.08], [-4.56, 4.86, 42.75], [-5.18, 9.59, 42.58], [-6.15, 6.92, 41.51], [-3.49, 7.22, 41.51], [-7.99, 7.86, 41.08], [-4.79, 6.85, 40.61], [-4.63, 5.4, 39.88], [-4.88, 7.99, 39.48], [-8.39, 7.3, 39.07], [-4.96, 9.12, 38.33], [-5.03, 4.83, 37.87], [-6.26, 8.75, 37.44], [-6.87, 5.77, 37.44], [-4.59, 6.36, 36.29], [-8.48, 7.75, 36.29], [-6.43, 7.3, 35.85], [-3.23, 6.29, 35.39], [-6.34, 9.21, 34.66], [-3.31, 7.43, 34.25], [-6.83, 6.74, 33.84], [-6.67, 5.29, 33.11], [-6.74, 8.64, 32.65], [-4.69, 8.19, 32.22], [-5.31, 5.21, 32.22], [-3.0, 5.8, 31.12], [-6.91, 7.26, 31.0], [-4.84, 6.73, 30.67], [-8.24, 6.84, 30.18], [-4.73, 8.64, 29.52], [-8.51, 7.9, 28.99], [-5.08, 6.11, 28.65], [-5.06, 4.66, 27.86], [-5.09, 7.97, 27.59], [-3.1, 7.88, 26.93], [-6.9, 8.98, 27.19], [-4.57, 3.51, 46.65], [-1.84, 3.06, 46.87], [0.09, 3.05, 46.17], [-3.16, 3.14, 45.92], [0.05, 4.94, 45.15], [-2.9, 4.25, 44.74], [-0.19, 2.4, 44.2], [-3.22, 5.29, 43.55], [-0.07, 4.32, 43.08], [1.99, 3.77, 42.75], [-1.91, 5.23, 42.58], [-2.88, 2.56, 41.51], [-0.22, 2.86, 41.51], [-1.44, 6.77, 41.08], [-1.52, 2.49, 40.61], [-1.36, 1.04, 39.88], [-1.6, 3.62, 39.48], [-1.84, 6.21, 39.07], [-1.69, 4.76, 38.33], [1.51, 3.74, 37.87], [-2.98, 4.38, 37.44], [-0.33, 4.68, 37.44], [-1.31, 2.0, 36.29], [-1.93, 6.66, 36.29], [-3.16, 2.94, 35.85], [0.05, 1.93, 35.39], [-3.07, 4.84, 34.66], [-0.04, 3.06, 34.25], [-0.28, 5.65, 33.84], [-0.13, 4.2, 33.11], [-3.47, 4.27, 32.65], [-1.42, 3.82, 32.22], [1.24, 4.12, 32.22], [0.24, 1.43, 31.09], [-3.62, 2.87, 30.99], [-1.58, 2.37, 30.59], [-1.68, 5.71, 30.17], [-1.46, 4.27, 29.45], [-1.93, 6.78, 28.99], [-1.82, 1.82, 28.49], [1.54, 3.57, 27.83], [-1.74, 3.71, 27.41], [0.24, 3.34, 26.9], [-3.66, 4.47, 27.04], [1.98, 2.42, 46.65], [-8.38, 11.79, 46.87], [-9.73, 8.51, 46.17], [-9.71, 11.87, 45.92], [-9.77, 10.39, 45.15], [-12.72, 9.7, 44.74], [-10.01, 7.86, 44.2], [0.06, 0.93, 43.55], [-9.89, 9.78, 43.08], [-7.83, 9.23, 42.75], [-11.73, 10.68, 42.58], [-9.42, 11.29, 41.51], [-10.04, 8.32, 41.51], [1.83, 2.41, 41.08], [-8.06, 11.21, 40.61], [-7.91, 9.77, 39.88], [-11.42, 9.08, 39.48], [1.43, 1.84, 39.07], [-11.51, 10.21, 38.33], [-8.31, 9.2, 37.87], [-12.8, 9.84, 37.44], [-10.15, 10.14, 37.44], [-7.86, 10.73, 36.29], [1.34, 2.3, 36.29], [-9.7, 11.67, 35.85], [-9.77, 7.38, 35.39], [0.2, 0.48, 34.66], [-9.86, 8.52, 34.25], [-10.1, 11.1, 33.84], [-9.94, 9.65, 33.11], [3.08, 3.18, 32.65], [-11.24, 9.28, 32.22], [-8.58, 9.58, 32.22], [-6.29, 10.19, 31.13], [-10.18, 11.58, 31.06], [-8.13, 11.13, 30.66], [-11.5, 11.21, 30.18], [-11.3, 9.76, 29.45], [1.41, 2.57, 29.09], [-8.43, 10.54, 28.66], [-8.35, 9.08, 27.89], [-11.58, 9.05, 27.47], [-9.61, 9.03, 26.86], [2.93, 3.3, 27.04]], "largest_force_eV_per_A": 0.035}, "notes_on_the_results": {"warnings": ["The joined cell has rearranged, moving an atom of O in CaO₂ by 1.4 Å, and another search could end elsewhere."]}, "run_times": ["structure search with the learned potential PET-MAD and D3 (258 atoms): 1,152 s on 16 vCPUs (AMD EPYC).", "r²SCAN+rVV10 potentials and edges of a bulk crystal in our DFT code, 2 runs (3 to 11 atoms): 4 to 7 s each on 16 vCPUs (AMD EPYC).", "HSE06 band edges of a bulk crystal in our DFT code, 2 runs (3 to 11 atoms): 6 to 8 s each on 16 vCPUs (AMD EPYC).", "r²SCAN+rVV10 relaxation of a slab in our DFT code, 3 runs (126 to 258 atoms): 109 to 987 s each on 16 vCPUs (AMD EPYC).", "r²SCAN+rVV10 single point of a slab in our DFT code (258 atoms): 220 s on 60 vCPUs (AMD EPYC).", "r²SCAN+rVV10 single point of a slab in our DFT code, 2 runs (126 to 132 atoms): 110 to 130 s each on 16 vCPUs (AMD EPYC, Intel Xeon)."]}